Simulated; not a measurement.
{"material": "Pnma Cr₃C₂(001) on C2/m Al₂O₃(100)", "family": "metals on semiconductors and insulators", "design": {"substrate": "Al2O3 C2/m", "film": "Cr3C2", "fit": 1}, "method": "One abrupt interface between two stoichiometric slabs in vacuum, at 0 K, with the film strained to the substrate. Indices are on the axes of each space group's standard setting. Each crystal was relaxed beforehand in r²SCAN+rVV10 in VASP. The learned potential PET-MAD ranked its faces and endings, and with D3 chose the arrangement, and but for magnetic metals and some other magnets set the film's thinning and inner displacements and each slab's far face, which DFT holds as they are. r²SCAN+rVV10 in our DFT code (PAW, 480 eV, dipole correction) relaxed up to 6 Å on each side of the interface, and the same atoms of each slab alone, for up to three pairs of endings. The values are those of the pair with the highest work of separation less the cost of its two cuts, which is the potential's less what the bare slabs gain in DFT. Band edges are those of the unstrained bulk crystals in HSE06, plus any spin–orbit shift from r²SCAN in VASP, lined up by the atoms' potentials in each slab's middle, and followed to the interface along any field there.", "check_against_measurements": {"summary": "The barriers were compared with published measurements on 249 pairs, whatever face was measured and with a pair's two barriers related by its measured gap, and were 0.45 eV off for electrons and 0.53 for holes (root mean square), with the largest misses on wide gaps. Their differences between two substrates under one metal beat predicting none, though for electrons only narrowly without the gaps of over 5 eV, but those between two metals on one substrate didn't: they were 0.44 eV off against 0.38, though 70% of those measured at 0.2 eV or more had the right sign. The works were compared with those of 62 pairs, mostly from liquid drops on ceramics or glass and then raised by 28% (the median by which the solid metals' calculated surface energies exceed their liquids' measured surface tensions), and were 0.76 J/m² too high on average, most of all on nitrides, SiC and diamond, and their differences were worse than predicting none (1.04 against 0.54 J/m²). The dipole is unchecked. Where two metals' barriers were calculated to differ by 0.65 eV or more, the measured difference was typically a third of that, so a ranking of metals is the calculation's, and may not hold in real contacts. The 25 electron barriers that were calculated at 0.6 eV or less, with 1.5 eV or more for holes, were 0.5 eV too low on average. About a fifth of the library was added after this comparison: most of its magnets, ordered alloys and semimetals, every crystal of over 24 atoms, and those with Pr, Nd or a noble gas. Eleven electron barriers with those metals, seven of them Cr's, were then 0.77 eV off, or 0.43 without Cr on BN, which was 2.2 eV too low. Three more were stopped unfinished.", "properties": {"electron barrier": {"bar": "missed, with an error in a change of substrate of 0.63 eV, against a bar of 0.40 and 1.31 for predicting no change", "least_change_taken_as_resolved": "0.65 eV"}, "hole barrier": {"bar": "missed, with an error in a change of substrate of 0.80 eV, against a bar of 0.40 and 1.71 for predicting no change", "least_change_taken_as_resolved": "0.8 eV"}}, "failed": {"a barrier's change between two metals on one substrate": "an error of 0.44 eV, against a bar of 0.40 and 0.38 for predicting no change", "work of separation": "an error in a change of 1.04 J/m², against a bar of 0.45 and 0.54 for predicting no change"}}, "known_limit": "Against measurements of liquid metals on crystals with a gap, this method's works of separation did worse than predicting no change. They are those of ideal, clean faces, and can be many times the measured ones, above all on diamond, SiC and nitrides. Our DFT code often warns that a k-mesh, which is shifted off Γ, lacks the crystal's symmetry. For 107 bulk crystals with that warning, the HSE06 gaps were within 0.1 eV of VASP's. Its effect on the slabs is untested.", "warnings": ["Cr₃C₂ is taken to have no magnetic order, and so has no spin here, whether or not r²SCAN would give it a moment.", "Nothing tests how far the two crystals would react in time, or whether this interface could be grown. Other faces, endings or oxygen contents can give very different values."], "substrate": {"formula": "Al2O3", "space_group": "C2/m", "lattice_lengths_A": [11.754, 2.903, 5.61], "face": "(100)", "cells_in_the_ending": 1, "outer_planes_before_relaxing": "AlO₂, Al at 0.9 Å, O₂ at 2.0 Å", "on_the_relaxed_bare_face": "each element's outermost atom lies at a depth of 0.0 Å for O and 0.3 Å for Al", "hse06_gap_eV": 6.64, "r2scan_rvv10_gap_without_spin_orbit_coupling_eV": 5.57, "spin_orbit_coupling_included": false, "bare_ionisation_energy_eV": 7.94, "bare_electron_affinity_eV": 1.3}, "film": {"formula": "Cr3C2", "space_group": "Pnma", "lattice_lengths_A": [5.432, 2.79, 11.383], "face": "(001)", "cells_in_the_ending": 1, "outer_planes_before_relaxing": "CrC, CrC at 0.9 Å, Cr at 2.3 Å, CrC at 2.7 Å", "on_the_relaxed_bare_face": "each element's outermost atom lies at a depth of 0.0 Å for C and 0.1 Å for Cr", "note": "The lattice lengths are the unstrained crystal's, and the bare levels the strained film's.", "bare_work_function_eV": 4.16}, "fit": "1 cell of Cr₃C₂(001) on 1 of Al₂O₃(100), with [010] along [010], in 16.3 Å² and 60 atoms; the film is strained by +4.0% and +3.3% in the plane and −2.7% along its normal", "values": {"electron_barrier_eV": 2.14, "hole_barrier_eV": 4.5, "work_of_separation_J_per_m2": 1.73, "shortest_distance_across_A": 2.12, "interface_dipole_eV": 0.71}, "standard_errors": {"electron_barrier_eV": 0.03, "hole_barrier_eV": 0.03, "interface_dipole_eV": 0.29, "shortest_distance_across_A": 0.03}, "definitions": {"electron_barrier_eV": "The substrate's conduction edge less the Fermi level.", "hole_barrier_eV": "The Fermi level less the substrate's valence edge.", "work_of_separation_J_per_m2": "The energy to part the interface into two relaxed slabs, with the film still strained.", "shortest_distance_across_A": "The shortest distance between an atom of the substrate and one of the film.", "interface_dipole_eV": "How far joining raises the film's levels against the substrate's, from where a common vacuum level puts them.", "standard_errors": "Rough allowances for tied endings, a field in a slab, charge in r²SCAN's bands or a semimetal's gap on the k-mesh. They aren't statistical, and leave out the method's own error."}, "search": ["the learned potential PET-MAD, with D3's dispersion, relaxed 32 placings of 2 pairs of endings, and has a work of separation of 1.73 J/m² for this one", "Al₂O₃ ends, before relaxing and in one cell of its face, in AlO₂, Al at 0.9 Å, O₂ at 2.0 Å", "Cr₃C₂ ends, before relaxing and in one cell of its face, in CrC, CrC at 0.9 Å, Cr at 2.3 Å, CrC at 2.7 Å"], "other_endings": ["in the same DFT with Cr₃C₂ ending in Cr, CrC at 0.4 Å, CrC at 1.8 Å, Cr at 2.2 Å, which ranks 0.01 J/m² behind: electron barrier 2.07 eV, hole barrier 4.57 eV, dipole +1.29 eV and work of separation 1.73 J/m², with a bare work function of 4.66 eV for Cr₃C₂ and Cr–O nearest across (its joined cell's furthest atom, of Cr, moved 0.28 Å)", "another pair of endings ties with the first, in this ranking or in the potential's alone, so its values could have come first"], "bonding": "shortest distance across 2.12 Å (C–Al, the film's atom first); contacts within 1.17 times their covalent radii and 0.7 Å of both atoms' shortest: C–Al 6.1 per nm² at 2.12 Å, Cr–O 12.3 per nm² at 2.15–2.35 Å", "structure": {"cell_A": [[2.903, 0.0, 0.0], [0.0, 5.61, 0.0], [0.0, 0.0, 46.08]], "symbols": "O O Al Al O O Al Al O O O O Al Al O O Al Al O O O O Al Al O O Al Al O O O O Al Al O O Al Al O O Cr Cr C C Cr Cr C Cr Cr C Cr Cr C C Cr Cr C Cr Cr C", "substrate_atoms": 40, "positions_from_the_learned_potential_A": [[1.45, 1.14, 6.9], [1.45, 4.31, 6.93], [0.0, 5.53, 7.16], [1.45, 2.72, 7.74], [0.0, 2.7, 8.76], [0.0, 5.56, 8.98], [1.45, 5.52, 9.95], [0.0, 2.8, 10.64], [1.45, 3.97, 10.73], [1.45, 1.45, 10.84], [0.0, 2.64, 12.59], [2.9, 0.11, 12.71], [1.45, 1.28, 12.76], [0.0, 4.16, 13.52], [1.45, 4.11, 14.51], [1.45, 1.41, 14.61], [0.0, 1.36, 15.6], [1.45, 4.23, 16.36], [0.0, 5.41, 16.41], [2.9, 2.88, 16.53], [1.45, 4.06, 18.29], [1.45, 1.53, 18.42], [0.0, 2.71, 18.46], [1.45, 5.59, 19.23], [0.0, 5.54, 20.21], [0.0, 2.83, 20.32], [1.45, 2.78, 21.3], [0.0, 0.05, 22.07], [1.45, 1.23, 22.11], [1.45, 4.31, 22.24], [0.0, 5.48, 24.01], [0.0, 2.95, 24.13], [1.46, 4.13, 24.14], [0.01, 1.4, 24.92], [1.46, 1.37, 25.92], [1.45, 4.24, 26.02], [0.0, 4.21, 26.99], [1.45, 1.37, 27.78], [0.0, 2.67, 27.85], [0.0, 0.12, 27.91], [1.45, 4.54, 39.18], [0.01, 1.02, 39.02], [0.0, 3.22, 38.8], [1.46, 0.46, 37.8], [1.45, 2.5, 37.66], [0.01, 4.67, 37.22], [0.0, 2.33, 36.04], [1.46, 0.8, 35.79], [1.45, 3.51, 35.32], [0.01, 5.12, 35.11], [0.0, 1.88, 33.89], [1.46, 5.31, 33.59], [1.45, 3.24, 33.3], [0.0, 0.27, 32.28], [0.0, 3.84, 31.97], [1.46, 1.66, 31.82], [1.45, 4.17, 30.44], [0.0, 0.08, 30.24], [0.0, 2.76, 29.97], [1.45, 1.39, 29.89]], "relaxed_positions_A": [[1.45, 1.14, 6.9], [1.45, 4.31, 6.93], [0.0, 5.53, 7.16], [1.45, 2.72, 7.74], [0.0, 2.7, 8.76], [0.0, 5.56, 8.98], [1.45, 5.52, 9.95], [0.0, 2.8, 10.64], [1.45, 3.97, 10.73], [1.45, 1.45, 10.84], [0.0, 2.64, 12.59], [2.9, 0.11, 12.71], [1.45, 1.28, 12.76], [0.0, 4.16, 13.52], [1.45, 4.11, 14.51], [1.45, 1.41, 14.61], [0.0, 1.36, 15.6], [1.45, 4.23, 16.36], [0.0, 5.41, 16.41], [2.9, 2.88, 16.53], [1.45, 4.06, 18.29], [1.45, 1.53, 18.42], [0.0, 2.71, 18.46], [1.45, 5.59, 19.23], [0.0, 5.54, 20.21], [0.0, 2.83, 20.32], [1.45, 2.78, 21.3], [0.0, 0.05, 22.07], [1.45, 1.23, 22.11], [1.45, 4.31, 22.24], [0.0, 5.49, 24.0], [0.0, 2.95, 24.11], [1.45, 4.13, 24.16], [0.0, 1.4, 24.94], [1.45, 1.37, 25.93], [1.45, 4.24, 26.02], [0.0, 4.22, 27.0], [1.45, 1.37, 27.8], [0.0, 2.67, 27.84], [0.0, 0.12, 27.91], [1.44, 4.52, 39.21], [0.0, 1.0, 39.05], [-0.0, 3.19, 38.84], [1.45, 0.44, 37.83], [1.45, 2.47, 37.69], [0.0, 4.65, 37.25], [0.0, 2.31, 36.07], [1.46, 0.77, 35.82], [1.45, 3.48, 35.35], [0.0, 5.1, 35.14], [0.0, 1.86, 33.92], [1.45, 5.3, 33.6], [1.45, 3.23, 33.34], [0.0, 0.3, 32.34], [0.0, 3.86, 32.02], [1.45, 1.66, 31.85], [1.45, 4.17, 30.5], [0.0, 0.08, 30.26], [0.0, 2.77, 29.99], [1.45, 1.39, 29.92]], "largest_force_eV_per_A": 0.066}, "run_times": ["structure search with the learned potential PET-MAD and D3 (60 atoms): 113 s on 16 vCPUs (AMD EPYC).", "r²SCAN+rVV10 potentials and edges of a bulk crystal in our DFT code (10 atoms): 5 s on 16 vCPUs (Intel Xeon).", "HSE06 band edges of a bulk crystal in our DFT code (10 atoms): 27 s on 16 vCPUs (Intel Xeon).", "r²SCAN+rVV10 relaxation of a slab in our DFT code, 5 runs (20 to 60 atoms): 22 to 214 s each on 16 vCPUs (AMD EPYC, Intel Xeon).", "r²SCAN+rVV10 single point of a slab in our DFT code, 5 runs (20 to 60 atoms): 17 to 94 s each on 16 vCPUs (Intel Xeon)."]}